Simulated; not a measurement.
{"formula": "Y7Te", "space_group": "Cmcm", "property": "magnetic ground state among collinear orders", "method": {"name": "r²SCAN", "program": "dft", "known_error": "On metals with no moment on V to Ni or in an f shell in our tests, it told rightly whether a magnet has a net moment or is an antiferromagnet in 4 of 7, gave moments to 7 of 18 that have no magnetic order, and made weak magnets' moments several times too large. Its competing phases and elements may have used any of our builds. Put on one zero, their energies agreed within 0.13 meV per atom in nine of ten, but about one magnetic run in fifty ended in another state."}, "notes": ["The moments are spins alone, and a site's is that within a sphere whose radius is about 0.4 of its atom's shortest bond.", "A label such as Y1 counts that element's sites, in the structure's order.", "The values with spin–orbit coupling rest on a further run, with no atom moved and the spins started along c. All the others leave it out."], "caution": "Some of these results are doubtful; see the notes after them.", "values": {"magnetic_order": "ferrimagnetic", "kind_of_order_is_decided_in_this_method": false, "net_moment_μB_per_formula_unit": 0.42, "magnetisation_T": 0.019, "site_moments_μB": {"Y1": 0.11, "Y2": [-0.08, -0.18], "Y3": [0.17, 0.07], "Y4": [0.12, -0.12]}, "spin_polarisation_at_fermi_level_percent": -10, "with_spin_orbit": {"sizes_of_spin_moments_μB": {"Y": {"from": 0.07, "to": 0.18}}, "net_spin_moment_μB_per_formula_unit": 0.45}, "without_it_on_the_same_k_points": {"sizes_of_spin_moments_μB": {"Y": {"from": 0.07, "to": 0.18}}, "net_spin_moment_μB_per_formula_unit": 0.46}, "list_of_orders": [{"order": "the ground state's order (spins opposed in half of the Y2–Y4 pairs at 3.48 Å, all of the Y2–Y3 pairs at 3.62 Å and half of the Y3–Y4 pairs at 6.14 Å)", "energy_meV_per_magnetic_atom": -1.4}, {"order": "spins opposed in all of the Y2–Y3 pairs at 3.62 Å", "energy_meV_per_magnetic_atom": -0.5}, {"order": "weak moments (0.1 μB on Y)", "energy_meV_per_magnetic_atom": 0}]}, "structure": {"cell": {"a": 3.888, "b": 12.583, "c": 20.792}, "sites": [["Y", "4c", 0, 0.052, 0.25], ["Y", "8f", 0, 0.1408, 0.0144], ["Y", "8f", 0, 0.2584, 0.6479], ["Y", "8f", 0, 0.4757, 0.1111], ["Te", "4c", 0, 0.3457, 0.25]], "relaxed_in": "r²SCAN", "starting_structure": "a guess, made by putting other elements into another crystal's structure, and relaxing or resizing it with learned potentials"}, "ground_state": {"method": "r²SCAN", "program": "dft", "energy_above_hull_meV_per_atom": 20}, "notes_on_the_results": {"notes": ["By their coarse meshes of k-points, the list's energies can be several meV off.", "The polarisation is averaged over about 0.1 eV, and is negative since it favours the minority spin.", "The magnetic order is undecided, since the lowest states are too close to rank with confidence. The values are for one of them. Spins are parallel out to 3.43 Å, and opposed in half of the Y2–Y4 pairs at 3.48 Å and in half at 3.57 Å. The pairs that Te bridges at over 140° are Y–Te–Y at 6.13 Å (142°), half opposed; and Y–Te–Y at 6.58 Å (143°), all parallel. DFT often gives a metal weak moments that the real one lacks, so this one's may not be real.", "This is the lowest state found from 15 collinear starts. The list's distances and energies, per magnetic atom, are from rougher runs with fewer k-points, on the structure relaxed from parallel spins. With the two compared states relaxed and with the full k-points, this state lies 2.3 meV per magnetic atom below the state with weak moments. The list leaves out further states, from +4.4 up. The atoms that count as magnetic here are 5/7 of the Y.", "In its magnetic order, a distortion shifts atoms by up to 0.05 Å, which is averaged out in the structure that is given. Before that averaging, half of Y4 has 1 Te at 3.34 Å and half has 1 Te at 3.30 Å."]}}